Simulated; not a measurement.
{"property": "ideal tensile strength", "host": "HfN", "host_structure": "rock-salt", "load": "tension along [1 0 0]", "series": ["Ideal strengths of rock-salt HfN", "The ideal strength of rock-salt crystals in tension along [1 0 0]"], "definition": "The crystal is stretched along [1 0 0], which is z, with its atoms and the other five stresses relaxed. The x axis is along [0 1 0]. The ideal strength is the first peak of the true stress against the engineering strain, along a path that keeps the cell's periodicity and the symmetry that the load leaves. It is an upper bound for a crystal with no defects, and real ones usually fail far below it.", "method": "r²SCAN, PBEsol and RPBE each relaxed the crystal and followed its own path, in VASP 6.6.1 (a patched build), in a cell of 2 atoms with 6,859 k-points and Methfessel–Paxton smearing of 0.2 eV. All values are from plane waves to 600 eV and the PAW datasets Hf_sv_GW and N_GW_new. Stresses were corrected for the basis's Pulay stress. An optimiser of ours relaxed whatever the load's symmetry leaves free, until what was left should change the stress by about 1% or 0.02 GPa, though a point, even the peak, can be some 6% high where the crystal is about to give way. The highest point was then nudged, within that symmetry, and relaxed again more tightly. A fall of under 2% or 0.12 GPa isn't counted as a peak. The peak is the highest calculated point, so its strain can be off by half a step, and its stress can be about 2% low. The runs had no spin, and at the highest stress a start from parallel moments found no lower state. r²SCAN's path was tested near its highest stress, and further back if it was unstable there. The test took the phonons by finite displacements (Phonopy), at the 16 wavevectors of a supercell of 32 atoms with 216 k-points, and long waves in every direction from the elastic constants under that stress. It misses instabilities at other wavevectors, and any that has healed by that strain. Wavevectors are in the conventional cell's reciprocal vectors. There is no spin–orbit coupling, zero-point motion or temperature.", "known_errors": "On the cases calculated so far, the main method missed its check against published measurements, most of them taken from abstracts or at second hand: the limit in tension should be at least the strength of the best whiskers, nanowires and sheets, and was 2.4 times that at the median of 31 axes. But it was over 10% below in 5, mostly fcc metals along [1 1 0], whose measurements are themselves doubtful. Over all, the order was right in 84% of the pairs whose measurements differ by over 30%. In a sample of cases, a finer k-mesh with less smearing moved most peaks by under 1%, but several metals' by up to 7%. Where a curve pauses, the mesh can also decide whether that pause counts as the first peak, and so change the value severalfold. Single points in a second code, our DFT code, on the same structures gave most peak stresses within 2%, and all over 1 GPa within 6%. A metal's first slope is less certain than its peak. ", "peak_stress_GPa": {"r2SCAN": 31.1, "PBEsol": 31.6, "RPBE": 25.0}, "agreement": "The methods span 6.6 GPa, or 23% of their mean size.", "strain_at_the_peak_percent": {"r2SCAN": 11.0, "PBEsol": 10.0, "RPBE": 10.0}, "how_the_path_ends": {"r2SCAN, PBEsol and RPBE": "The stress passes through a smooth peak."}, "earlier_instability": "In r²SCAN the path becomes unstable at about 8.4% strain and 29.9 GPa, which is 96% of its highest stress, by a soft phonon at q = (1, 0, 0). Beyond that the crystal would leave this path. It may fail there, or turn into a less symmetric form that carries more, which wasn't followed.", "peak_stress_over_modulus_under_this_load_r2SCAN": 0.051, "unstrained_crystal": {"space_group": "Fm-3m (225)", "conventional_cell_to_which_the_indices_refer": {"r2SCAN": {"a_ang": 4.523}, "PBEsol": {"a_ang": 4.504}, "RPBE": {"a_ang": 4.573}}, "modulus_under_this_load_from_the_elastic_constants_r2SCAN_GPa": 608, "the_same_from_a_parabola_through_the_path's_first_three_points_r2SCAN_GPa": 609, "structure_r2SCAN": {"cell_ang": [[2.261, 2.261, 0.0], [0.0, 2.261, 2.261], [2.261, 0.0, 2.261]], "atoms_ang": ["Hf 0.000 0.000 0.000", "N 2.261 2.261 2.261"]}}, "path_r2SCAN": {"columns": ["strain_percent", "stress_GPa", "energy_meV_per_atom", "volume_change_percent", "strain_along_x_percent", "strain_along_y_percent", "the_Hf–N_bond_that_stretches_most_ang"], "rows": ["0.0 | 0.0 | 0.0 | 0.0 | 0.0 | 0.0 | 2.261", "1.0 | 5.72 | 2.1 | 0.7 | -0.2 | -0.2 | 2.284", "2.5 | 12.9 | 12.3 | 1.7 | -0.4 | -0.4 | 2.318", "5.0 | 22.0 | 43.8 | 3.5 | -0.7 | -0.7 | 2.374", "7.5 | 28.7 | 89.2 | 5.3 | -1.0 | -1.0 | 2.431", "8.8 | 30.4 | 115.4 | 6.1 | -1.2 | -1.2 | 2.459", "10.0 | 31.0 | 142.4 | 6.9 | -1.4 | -1.4 | 2.487", "11.0 | 31.1 | 164.2 | 7.6 | -1.6 | -1.6 | 2.51", "12.5 | 30.8 | 196.6 | 8.6 | -1.8 | -1.8 | 2.544", "15.0 | 29.9 | 249.5 | 10.2 | -2.1 | -2.1 | 2.601"]}, "tests_of_stability_r2SCAN": {"columns": ["strain_percent", "lowest_phonon", "stiffness_of_the_softest_long_wave_GPa"], "rows": ["5.0 | 2.19 THz at q = (0.5, 0, -0.5) | 101.6", "7.5 | 1.42 THz at q = (0.5, 0, -0.5) | 74.0", "8.8 | 1.12i THz at q = (1, 0, 0) | 55.6"]}, "path_PBEsol_strain_percent_and_stress_GPa": "0.0 0.0; 1.0 5.94; 2.5 13.4; 5.0 22.9; 7.5 29.6; 8.8 31.0; 10.0 31.6; 11.2 31.6; 12.5 31.5; 15.0 30.6", "path_RPBE_strain_percent_and_stress_GPa": "0.0 0.0; 1.0 4.98; 2.5 11.2; 5.0 19.0; 7.5 24.1; 8.8 24.9; 10.0 25.0; 12.5 24.8; 15.0 23.8", "at_the_highest_stress_r2SCAN": {"space_group": "I4/mmm (139)", "stresses_xx_yy_zz_yz_xz_xy_GPa_tension_positive": [-0.01, -0.01, 31.1, 0.0, 0.0, 0.0], "bonds_in_the_cell_with_their_lengths_unstrained_and_here_ang": ["2 Hf–N: 2.26 to 2.51", "4 Hf–N: 2.26 to 2.23"], "structure": {"cell_ang": [[2.226, 2.226, 0.0], [0.0, 2.226, 2.51], [2.226, 0.0, 2.51]], "atoms_ang": ["Hf 0.000 0.000 0.000", "N 2.226 2.226 2.510"]}}, "run_times": ["r²SCAN relaxation of the crystal, in VASP (2 atoms): 272 s on 16 vCPUs (AMD EPYC).", "r²SCAN relaxations along the path, in VASP (2 atoms): 546 s on 16 vCPUs (AMD EPYC).", "r²SCAN single point at the peak, and a trial of moments, in VASP (2 atoms): 111 s on 16 vCPUs (AMD EPYC).", "r²SCAN phonons and stiffness of the unstrained crystal, in VASP (32 atoms): 1,156 s on 32 vCPUs (AMD EPYC).", "r²SCAN phonons and stiffness of the strained crystal, in VASP, 3 runs (32 atoms): 1,527 to 1,589 s each on 32 vCPUs (AMD EPYC).", "PBEsol relaxation of the crystal, in VASP (2 atoms): 43 s on 16 vCPUs (AMD EPYC).", "PBEsol relaxations along the path, in VASP (2 atoms): 222 s on 16 vCPUs (AMD EPYC).", "RPBE relaxation of the crystal, in VASP (2 atoms): 23 s on 16 vCPUs (AMD EPYC).", "RPBE relaxations along the path, in VASP (2 atoms): 263 s on 16 vCPUs (AMD EPYC)."]}